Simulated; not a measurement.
{"formula": "CsCu3Sc2S5", "space_group": "Cmcm", "property": "Bader charges", "method": {"name": "r²SCAN, with Bader's analysis of the density", "program": "our DFT code", "known_error": "In our tests on over 100 crystals, our DFT code's and VASP's mean charges of an element differed by 0.01 e in the median, and by about 0.3 e at most, in perchlorates, where our DFT code's match a calculation with all the electrons."}, "notes": ["Sites are numbered by element in the order of the structure's list, and are given only where an element's atoms differ by 0.05 e or more.", "A Bader charge is not an oxidation state: in a salt it's usually smaller, and in an alloy it also counts how the atoms share the space.", "Our own script averages the atoms' charges, and gives any maximum of the density on a bond between two like atoms of a non-metal or metalloid to those atoms.", "The remaining notes are on the crystal's structure and ground state.", "r²SCAN puts Cu's and Ag's filled d levels too high, so such a compound's gap is typically 0.6 to 1.1 eV too narrow, and can close."], "structure": {"cell": {"a": 3.819, "b": 13.862, "c": 16.023}, "sites": [["Cs", "4c", 0, 0.0646, 0.25], ["Cu", "4c", 0, 0.3502, 0.25], ["Cu", "8f", 0, 0.418, 0.5392], ["Sc", "8f", 0, 0.1933, 0.5933], ["S", "4c", 0, 0.766, 0.25], ["S", "8f", 0, 0.1747, 0.0661], ["S", "8f", 0, 0.4322, 0.11]], "relaxed_in": "r²SCAN", "starting_structure": "a guess, made by putting other elements into another crystal's structure, and relaxing or resizing it with learned potentials"}, "values": {"mean_charges_e": {"Cs": 0.78, "Cu": 0.49, "Sc": 1.85, "S": -1.19}, "charges_of_unlike_sites_e": {"Cu1": 0.46, "Cu2": 0.51, "S1": -1.15, "S2": -1.23, "S3": -1.17}, "mean_basin_volumes_Å3": {"Cs": 30.0, "Cu": 13.4, "Sc": 10.2, "S": 24.3}}, "ground_state": {"method": "r²SCAN", "program": "our DFT code", "energy_above_hull_meV_per_atom": 3, "magnetic_order": "none"}, "run_times": {"this_property": ["Our DFT code, r²SCAN single point with Bader charges (22 atoms, 120 k-points): 17 s on 16 vCPUs (Intel Xeon)."]}}